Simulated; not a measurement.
{"property": "nucleation of a metal on a surface: a small cluster, flat against heaped", "metal": "Cu", "atoms": 3, "substrate": "monolayer 1T-PtSe₂", "series": ["Cu clusters on monolayer 1T-PtSe₂, by the number of atoms", "Clusters of 3 atoms on monolayer 1T-PtSe₂, by the metal", "Clusters of 3 Cu atoms, by the substrate"], "slab": "It's one free-standing layer. Its cell has 48 atoms.", "method": "Plane-wave PAW DFT, with a dipole correction, a 2×2 k-mesh and 0.03 eV of Gaussian smearing, from which the energies are extrapolated to none. r²SCAN+rVV10 (cutoff 570 eV) chose the structures. PBEsol (420 eV) and rev-vdW-DF2 (420 eV) relaxed those again wherever they give a value, with no wider search. Each of these has its own lattice constant. In the DFT code each final energy had a search for lower electronic states with collinear spins, which doesn't try every magnetic order. There is no spin–orbit, zero-point or thermal term, and no vibrations were calculated. The free atom is in each method's lowest state, which needn't be the real atom's.", "search": "The learned potentials PET-MAD-S v1.6.0 and PET-OMat-S v1.0.0 (with D3) and a third one relaxed 370 random, grown and altered starts, and any that split or came within 4.3 Å of its periodic image was dropped. r²SCAN+rVV10 at 450 eV on a 1×1 k-mesh shifted off Γ began to relax 18 of their low structures, and went on with 9, of which 4 had the full settings. A potential also chose some of the relaxations' steps, but every structure here ends on DFT's own forces (at most 0.06 eV/Å, or 0.08 in the other relaxed methods).", "definitions": "A cluster is heaped if an atom sits on top of others, or stands over 1.2 Å above one and clearly further from the slab, so an upright one counts. Any other is called flat, and can be tilted, puckered or even three-dimensional. Either may be a saddle. One under which a bond of the slab has parted counts apart, as reacted. Reactions, alloying and defects weren't searched for. But for their difference, the energies are of the lower of flat and heaped, and a positive binding is a gain.", "known_errors": "This method missed our own marks against measurements. In r²SCAN+rVV10, dimers' binding on metals had a median error of 47% (0.09 eV; always guessing the measured median gives 34%), too strong in 6 of 14, with the right sign in 10 of 11 changes over 0.1 eV. Lone atoms' binding, nearly all on metals, had a median error of 26% (0.53 eV; always guessing the measured median gives 15%), too strong in 21 of 26, with the right sign in 48 of 62 changes over 0.1 eV. Whether the flat cluster of six is the lower gave the observed wetting in 50 of 59 pairs, and wrongly said 'wets' in 9 and 'does not wet' in 0, while guessing that metals alone are wetted gets 50. No nitride, silica or passivated face was among these. A search of twice the effort from another seed, on 25 random pairs of this sort, ended over 0.1 eV lower for 8 of 129 structures and as much higher for 1 (by at most 1.2 eV, or 11% of that one's binding against free atoms). It found 6 forms that the first hadn't, and missed 3. With a denser mesh (and a metal one layer thicker) or a wider sheet, the binding per atom of 12 clusters of four against free atoms moved by at most 0.09 eV (2%). Heaped less flat moved by at most 0.11 eV (10% of its mean size), but for one case whose new search missed the lowest heap, by 2.0 eV.", "doubts": ["Some of these results are doubtful; see the notes after them."], "energies_eV": {"heaped less flat, for the whole cluster (positive if flat is lower)": {"r²SCAN+rVV10": -0.07, "PBEsol": -0.06, "rev-vdW-DF2": -0.12}, "binding per atom, against lone adatoms": {"r²SCAN+rVV10": 0.28, "PBEsol": 0.27, "rev-vdW-DF2": 0.3}, "binding of the last atom, against a lone adatom": {"r²SCAN+rVV10": 0.62, "PBEsol": 0.54, "rev-vdW-DF2": 0.67}, "energy per atom over the bulk metal": {"r²SCAN+rVV10": 1.73, "PBEsol": 1.64, "rev-vdW-DF2": 1.48}, "binding per atom, against free atoms": {"r²SCAN+rVV10": 2.41, "PBEsol": 2.43, "rev-vdW-DF2": 2.12}}, "agreement_on_the_sign": {"heaped less flat, for the whole cluster (positive if flat is lower)": "all 3 methods agree", "binding per atom, against lone adatoms": "all 3 methods agree"}, "reacted_over_the_lowest_intact_in_r²SCAN+rVV10_eV": -2.28, "structures_in_r²SCAN+rVV10": {"surface_cell_ang": [[14.74, 0.0], [7.37, 12.76]], "flat": {"shape": "planar", "raised_atoms": 0, "distances_between_neighbours_ang": [2.31, 2.33, 2.47], "each_atom's_nearest_in_the_slab_ang": ["Se 2.43, Se 2.50", "Se 2.40, Se 2.43", "Se 2.37"], "heights_over_the_clean_slab's_highest_atom_but_H_ang": [1.58, 1.57, 2.26], "largest_move_of_a_slab_atom_but_H_ang": 0.16, "bader_charge_e": 0.62, "atoms'_Hirshfeld_moments_muB": [0.0, 0.0, 0.0], "moment_of_the_cell_muB": -0.5, "work_function_eV": 4.38, "binding_within_the_cluster_lifted_off_and_frozen_eV": 3.93, "binding_of_that_frozen_cluster_to_the_slab_eV": 3.23, "distance_to_its_periodic_image_ang": 12.6, "atoms_from_its_middle_ang": ["Cu 0.83 -1.11 -0.22", "Cu -1.37 0.01 -0.23", "Cu 0.54 1.10 0.46"], "nearest_slab_atoms_ang": ["Se 0.94 1.57 -1.83", "Se -1.01 -1.80 -1.77", "Se -2.78 1.38 -1.66", "Se 2.66 -1.70 -1.72", "Pt -0.94 0.40 -3.09", "Pt 0.89 -2.81 -3.13"]}, "heaped": {"shape": "planar", "raised_atoms": 1, "distances_between_neighbours_ang": [2.28, 2.33, 2.41], "each_atom's_nearest_in_the_slab_ang": ["Se 2.39, Se 2.62, Se 2.64, Pt 2.73", "Se 2.38, Se 2.71, Se 2.74", "Se 3.92"], "heights_over_the_clean_slab's_highest_atom_but_H_ang": [1.4, 1.61, 3.46], "largest_move_of_a_slab_atom_but_H_ang": 0.2, "bader_charge_e": 0.53, "atoms'_Hirshfeld_moments_muB": [0.0, 0.0, 0.0], "moment_of_the_cell_muB": 0.5, "work_function_eV": 4.27, "binding_within_the_cluster_lifted_off_and_frozen_eV": 3.95, "binding_of_that_frozen_cluster_to_the_slab_eV": 3.28, "distance_to_its_periodic_image_ang": 12.7, "atoms_from_its_middle_ang": ["Cu -0.98 0.55 -0.76", "Cu 1.11 -0.62 -0.54", "Cu -0.13 0.07 1.30"], "nearest_slab_atoms_ang": ["Se 2.70 -1.56 -2.05", "Se -2.71 1.56 -2.07", "Se -0.86 -1.68 -2.13", "Se 1.02 1.57 -2.13", "Pt -0.84 0.48 -3.48"]}, "reacted": {"shape": "planar", "distances_between_neighbours_ang": [2.45, 2.47, 2.59], "each_atom's_nearest_in_the_slab_ang": ["Se 2.39, Pt 2.44, Pt 2.63, Pt 2.70", "Se 2.27, Se 2.30", "Se 2.28, Se 2.29"], "heights_over_the_clean_slab's_highest_atom_but_H_ang": [0.12, 1.28, 1.31], "slab_bonds_parted": {"Pt–Se": 3}, "largest_move_of_a_slab_atom_but_H_ang": 2.49, "bader_charge_e": 1.09, "atoms'_Hirshfeld_moments_muB": [0.1, 0.0, 0.0], "moment_of_the_cell_muB": 1.0, "highest_filled_and_lowest_empty_level_on_the_mesh_from_the_vacuum_eV": [-5.12, -4.95], "distance_to_its_periodic_image_ang": 12.1, "atoms_from_its_middle_ang": ["Cu 1.02 -0.54 -0.78", "Cu -1.14 -0.86 0.38", "Cu 0.12 1.40 0.41"], "nearest_slab_atoms_ang": ["Se 0.74 -0.44 1.59", "Se -1.17 2.81 -0.85", "Se -3.01 -0.40 -0.89", "Pt 2.60 -1.46 -2.41", "Pt 0.80 1.66 -2.21", "Pt -1.05 -1.49 -2.23", "Se -1.08 -3.61 -0.94", "Se 2.63 2.75 -0.91", "Se 4.40 -0.43 -1.01", "Se 2.59 -3.54 -1.01"]}}, "lone_adatom": {"binding_against_the_free_atom_eV": {"r²SCAN+rVV10": 2.13, "PBEsol": 2.16, "rev-vdW-DF2": 1.82}, "in_r²SCAN+rVV10": {"each_atom's_nearest_in_the_slab_ang": ["Se 2.39, Se 2.40, Se 2.40"], "heights_over_the_clean_slab's_highest_atom_but_H_ang": [1.22], "largest_move_of_a_slab_atom_but_H_ang": 0.08, "bader_charge_e": 0.4, "atoms'_Hirshfeld_moments_muB": [0.0], "moment_of_the_cell_muB": 0.5, "work_function_eV": 4.54}}, "free_atom's_unpaired_electrons": {"r²SCAN+rVV10": 1.0, "PBEsol": 1.0, "rev-vdW-DF2": 1.0, "HSE06+D3(BJ)": 1.0}, "bulk_metal_cohesive_energy_eV": {"r²SCAN+rVV10": 4.14, "PBEsol": 4.08, "rev-vdW-DF2": 3.6}, "clean_slab_in_r²SCAN+rVV10": {"band_edges_from_the_vacuum_on_a_3x3_mesh_through_Gamma_eV": [-5.95, -4.36]}, "other_runs": "Those of the lone adatom, the clean slab and the other references are in this pair's record of two atoms, and each smaller cluster's in its own.", "notes_on_the_results": {"doubts": ["With 3 Cu a reacted structure lies lower in r²SCAN+rVV10, so the intact ones that the energies use are only metastable."]}, "run_times": ["relaxations with a learned potential, and not DFT, 4 runs (51 atoms): 1 to 18 s each on one shared H100.", "search for a cluster's structures on the learned potential PET-MAD-S v1.6.0 (51 atoms): 262 s on 8 vCPUs (AMD EPYC).", "search for a cluster's structures on the learned potential PET-OMat-S v1.0.0 (51 atoms): 238 s on 8 vCPUs (AMD EPYC).", "r²SCAN+rVV10 points of a first look at a cluster, in the DFT code, 10 runs (51 atoms): 133 to 410 s each on 8 vCPUs (AMD EPYC, Intel Xeon).", "r²SCAN+rVV10 points of a first look at a cluster (first steps chosen on PET-MAD-S v1.6.0, corrected to them), in the DFT code, 4 runs (51 atoms): 149 to 277 s each on 8 vCPUs (AMD EPYC, Intel Xeon).", "r²SCAN+rVV10 points of a first look at a cluster (first steps chosen on PET-OMat-S v1.0.0, corrected to them), in the DFT code, 4 runs (51 atoms): 267 to 432 s each on 8 vCPUs (Intel Xeon).", "r²SCAN+rVV10 points that relax a cluster (first steps chosen on PET-MAD-S v1.6.0, corrected to them), in the DFT code, 3 runs (51 atoms): 74 to 582 s each on 8 vCPUs (AMD EPYC, AMD EPYC 9755, Intel Xeon).", "r²SCAN+rVV10 points that relax a cluster, in the DFT code, 4 runs (51 atoms): 302 to 1,373 s each on 8 vCPUs (AMD EPYC, AMD EPYC 9755, Intel Xeon).", "r²SCAN+rVV10 points that relax a cluster (first steps chosen on PET-OMat-S v1.0.0, corrected to them), in the DFT code (51 atoms): 60 s on 8 vCPUs (AMD EPYC).", "r²SCAN+rVV10 points that relax a cluster, with the search for lower states (first steps chosen on PET-MAD-S v1.6.0, corrected to them), in the DFT code, 3 runs (51 atoms): 889 to 2,658 s each on 16 vCPUs (AMD EPYC, Intel Xeon).", "r²SCAN+rVV10 points that relax a cluster, with the search for lower states (first steps chosen on PET-OMat-S v1.0.0, corrected to them), in the DFT code (51 atoms): 447 s on 16 vCPUs (AMD EPYC).", "PBEsol points that relax a cluster, with the search for lower states (first steps chosen on PET-MAD-S v1.6.0, corrected to them), in the DFT code, 2 runs (51 atoms): 169 to 287 s each on 16 vCPUs (AMD EPYC).", "rev-vdW-DF2 points that relax a cluster, with the search for lower states (first steps chosen on PET-MAD-S v1.6.0, corrected to them), in the DFT code, 2 runs (51 atoms): 220 to 352 s each on 16 vCPUs (AMD EPYC, AMD EPYC 9755).", "r²SCAN+rVV10 single points of a cluster lifted off its slab, with the search for lower states, in the DFT code, 2 runs (3 atoms): 78 to 217 s each on 8 vCPUs (AMD EPYC, Intel Xeon)."]}